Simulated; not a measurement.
{"property": "how strain changes a point defect's energies", "host": "4H-SiC", "formula": "SiC", "defect": "F on a site of C paired with Si on a site of C", "symbol": "F_C–Si_C", "method": "Plane-wave PAW DFT, in a supercell of 400 sites with one k-point at Γ, Gaussian smearing of 0.01 eV and no symmetry, at 0 K and without vibrations, dispersion or spin–orbit coupling. Each charge starts from its own lowest site, structure and spin, which a search of many sites, rebonded shapes and random moves had found in r²SCAN and HSE06, without strain and with an older build. HSE06 relaxed the atoms to 0.005 eV/Å without strain, and to 0.01 at each strain of the series. DD-r²SCAN and r²SCAN each moved the atoms again, without strain. Each method has its own lattice and elastic constants, and its cutoff's middle is 510 eV in HSE06, 570 eV in DD-r²SCAN and 570 eV in r²SCAN. DD-r²SCAN is a dielectric-dependent global hybrid on r²SCAN, whose 15.1% of exact exchange is the inverse of r²SCAN's optical permittivity. G₀W₀ gives only the slope of the host's gap, on r²SCAN's orbitals and lattice and among 6×6×2 k-points. Each relaxed cell was searched for lower electronic states, with an open shell's net spin held. A strained one starts from the unstrained structure and magnetic order, so another form may come lower under strain. Dipoles come from the stress less the perfect supercell's, averaged over the defect's own symmetry. Charged formation energies have Kumagai and Oba's correction, with r²SCAN's static permittivity and its slope in the strain. Their dipoles take the band edge's own slope, in place of the program's estimated offset.", "known_error": "Against measurements, and as a share of their mean size, HSE06 missed the volumes of 12 dopants in Si, Ge, GaAs and diamond by 20% on average, the pressure shifts of 16 levels in Si, Ge, GaAs and InP by 19%, and the traceless dipoles of 6 defects in Si and diamond by 26%, with every clear sign right. Most of those levels' shifts are largely the band's own. No other host was checked, and so no oxide or nitride.", "definitions": "Strain and stress are positive in tension. The conventional cell's a lies along x and its b in the plane of x and y, and tensors are listed as xx, yy, zz, yz, xz and xy. The elastic dipole is minus the formation energy's slope in the strain, with the atoms' chemical potentials fixed. The relaxation volume is that energy's slope in the pressure, where 1 Å³ is 6.24 meV/GPa. It's the crystal's change of volume at a fixed number of sites. An atom's listed neighbours are only its nearest, and may leave out bonds that are over about a tenth longer. A charged defect's values depend on where its electrons go, and have the Fermi level tied to the valence band's top unless they name the conduction band. Where a strain splits either edge, dipoles and slopes take its mean, while the series takes the highest valence state and the lowest conduction one. Under biaxial strain the crystal is a film on the named plane with a free face, and under uniaxial stress a bar along the named direction with free sides, both by linear elasticity. Slopes are for the printed orientation under each equivalent plane or direction. The series takes at each sign the one that lowers the energy most, as if the defect could turn. Each charge is oriented and turned by itself, so the difference of two charges' printed slopes needn't be a level's. The values hold only for the printed form and its copies under the host's symmetry. Any form on an unlike site or along an unlike bond (basal instead of along c, or the reverse) wasn't strained, though it can lie close in energy and have slopes of the other sign.", "notes": ["By the search it can also take the charge -1, at which it wasn't strained.", "At a biaxial strain of +2% in HSE06, the charge 0 may have changed its form, as an atom moved 0.41 Å and its energy is 96 meV lower than the stresses account for."], "host_crystal": {"space_group": "P6_3mc", "a_b_c_Å": {"HSE06": [3.073, 3.073, 10.056], "DD-r²SCAN": [3.069, 3.069, 10.048], "r²SCAN": [3.078, 3.078, 10.077]}, "volume_per_atom_Å3": {"HSE06": 10.28, "DD-r²SCAN": 10.25, "r²SCAN": 10.33}, "bulk_modulus_GPa": {"HSE06": 232, "DD-r²SCAN": 235, "r²SCAN": 227}, "elastic_constants_in_HSE06_GPa": {"C11": 528, "C12": 115, "C13": 57, "C33": 577, "C44": 171, "C66": 207}, "band_gap_eV": {"HSE06": 3.15, "DD-r²SCAN": 3.51, "r²SCAN": 2.61}, "gap_under_pressure_meV_per_GPa": {"HSE06": 2.3, "DD-r²SCAN": 3.0, "r²SCAN": 2.3, "G₀W₀": 4.4}, "dipole_to_add_per_unit_charge_for_the_conduction_band_in_HSE06_eV": [-2.6, -2.6, 6.8, 0.0, 0.0, 0.0]}, "states": [{"charge": 3, "net_spin_μB": 0, "structure_in_HSE06": {"point_group_within_0.1_Å": "1", "in_words": "One F has 1 Si at 1.80 Å and 1 Si at 1.98 Å, and lies 0.38 Å from a site of C, which in the perfect crystal has 4 neighbours at a mean 1.88 Å. One Si has 4 Si at 2.13 to 2.21 Å, and lies on a site of C, which in the perfect crystal has 4 neighbours at a mean 1.88 Å. The host's other largest moves are Si by 0.58 Å, Si by 0.42 Å, Si by 0.33 Å and Si by 0.31 Å.", "nearest_atoms_Å": ["F 0.95 1.29 0.13", "Si -0.95 -1.29 -0.13", "Si 2.36 2.27 0.66", "Si 0.86 -0.59 0.75", "Si -2.70 -0.37 0.69", "Si -0.92 -1.40 -2.27", "Si -0.89 -3.35 0.66", "Si -1.26 2.36 0.72", "Si 0.62 1.28 -2.52"]}, "elastic_dipole_eV": {"HSE06": [36.8, 28.3, 24.4, 1.0, 0.6, -4.0], "DD-r²SCAN": [37.4, 28.4, 24.6, 1.1, 0.6, -4.2], "r²SCAN": [37.0, 28.4, 24.3, 1.0, 0.6, -4.1]}, "relaxation_volume_Å3": {"HSE06": 20.6, "DD-r²SCAN": 20.5, "r²SCAN": 21.1}, "relaxation_volume_with_the_Fermi_level_at_the_conduction_band_Å3": {"HSE06": 21.6, "DD-r²SCAN": 21.9, "r²SCAN": 22.2}, "slopes_of_the_formation_energy": {"meV_per_%_of_biaxial_strain": {"(0 0 1)": {"HSE06": -603, "DD-r²SCAN": -613, "r²SCAN": -611}}, "meV_per_%_of_strain_under_uniaxial_stress": {"[1 0 0]": {"HSE06": -290, "DD-r²SCAN": -299, "r²SCAN": -296}, "[1 1 0]": {"HSE06": -171, "DD-r²SCAN": -174, "r²SCAN": -177}, "[0 1 0]": {"HSE06": -255, "DD-r²SCAN": -261, "r²SCAN": -261}}}}, {"charge": 1, "net_spin_μB": 0, "structure_in_HSE06": {"point_group_within_0.1_Å": "1", "in_words": "One F lies between the sites, with 2 Si at 1.79 to 1.80 Å. One Si has 4 Si at 2.17 to 2.22 Å, and lies 0.25 Å from a site of C, which in the perfect crystal has 4 neighbours at a mean 1.88 Å. A site of C, which in the perfect crystal has 4 neighbours at a mean 1.88 Å, is empty, with 1 Si at 1.78 Å, 1 Si at 1.95 Å and 2 Si at 2.16 to 2.22 Å from its middle. The host's other largest moves are Si by 0.55 Å and Si by 0.35 Å.", "nearest_atoms_Å": ["F 0.06 1.07 -0.35", "Si -0.71 -1.77 0.18", "Si 1.11 -0.81 0.99", "Si -1.13 1.73 0.81", "Si 0.57 0.75 -2.05", "Si 2.30 1.43 0.92", "Si -2.60 -0.95 0.88", "Si -0.88 -1.95 -1.98", "Si -0.84 -3.88 0.87"]}, "elastic_dipole_eV": {"HSE06": [33.5, 16.6, 29.4, -1.8, 5.3, -11.5], "DD-r²SCAN": [34.2, 16.7, 30.0, -1.9, 5.6, -12.0], "r²SCAN": [33.6, 16.7, 29.7, -1.8, 5.3, -11.6]}, "relaxation_volume_Å3": {"HSE06": 18.3, "DD-r²SCAN": 18.4, "r²SCAN": 18.8}, "relaxation_volume_with_the_Fermi_level_at_the_conduction_band_Å3": {"HSE06": 18.6, "DD-r²SCAN": 18.9, "r²SCAN": 19.2}, "slopes_of_the_formation_energy": {"meV_per_%_of_biaxial_strain": {"(0 0 1)": {"HSE06": -442, "DD-r²SCAN": -454, "r²SCAN": -450}}, "meV_per_%_of_strain_under_uniaxial_stress": {"[1 0 0]": {"HSE06": -277, "DD-r²SCAN": -286, "r²SCAN": -281}, "[1 1 0]": {"HSE06": -3, "DD-r²SCAN": -4, "r²SCAN": -9}, "[0 1 0]": {"HSE06": -244, "DD-r²SCAN": -253, "r²SCAN": -250}}}}, {"charge": 0, "net_spin_μB": 1, "structure_in_HSE06": {"point_group_within_0.04_Å": "1", "in_words": "One F lies between the sites, with 1 Si at 1.62 Å. One Si has 4 Si at 2.17 to 2.22 Å, and lies 0.26 Å from a site of C, which in the perfect crystal has 4 neighbours at a mean 1.88 Å. A site of C, which in the perfect crystal has 4 neighbours at a mean 1.88 Å, is empty, with 2 Si at 1.74 to 1.89 Å, 1 Si at 2.09 Å and 1 Si at 2.34 Å from its middle. The host's other largest moves are Si by 0.57 Å and Si by 0.46 Å. The largest moments, in μB, are 0.33 on Si.", "nearest_atoms_Å": ["F 0.24 0.99 -0.51", "Si -0.80 -1.73 0.26", "Si 0.52 0.77 -2.09", "Si 0.99 -0.73 1.08", "Si 2.13 1.45 1.01", "Si -1.12 1.70 1.03", "Si -2.68 -0.91 0.96", "Si -0.96 -1.91 -1.90", "Si -0.94 -3.83 0.94"]}, "elastic_dipole_eV": {"HSE06": [26.7, 13.3, 47.6, 0.6, 0.2, -9.1], "DD-r²SCAN": [27.2, 13.4, 49.3, 0.6, 0.1, -9.5], "r²SCAN": [26.6, 13.3, 48.0, 0.5, 0.2, -9.2]}, "relaxation_volume_Å3": {"HSE06": 20.2, "DD-r²SCAN": 20.5, "r²SCAN": 20.8}, "slopes_of_the_formation_energy": {"meV_per_%_of_biaxial_strain": {"(0 0 1)": {"HSE06": -305, "DD-r²SCAN": -316, "r²SCAN": -313}}, "meV_per_%_of_strain_under_uniaxial_stress": {"[1 0 0]": {"HSE06": -202, "DD-r²SCAN": -209, "r²SCAN": -205}, "[1 1 0]": {"HSE06": 15, "DD-r²SCAN": 14, "r²SCAN": 10}, "[0 1 0]": {"HSE06": -175, "DD-r²SCAN": -183, "r²SCAN": -181}}}}], "levels": [{"transition": "(+3/+1)", "above_the_valence_band_eV": {"HSE06": 0.49, "DD-r²SCAN": 0.61, "r²SCAN": 0.11}, "growth_of_its_distance_from_the_valence_band_meV_per_GPa": {"HSE06": -7, "DD-r²SCAN": -7, "r²SCAN": -7}, "growth_of_its_distance_from_the_conduction_band_meV_per_GPa": {"HSE06": 9, "DD-r²SCAN": 10, "r²SCAN": 9}}, {"transition": "(+1/0)", "above_the_valence_band_eV": {"HSE06": 2.83, "DD-r²SCAN": 2.96, "r²SCAN": 2.37}, "growth_of_its_distance_from_the_valence_band_meV_per_GPa": {"HSE06": 12, "DD-r²SCAN": 13, "r²SCAN": 12}, "growth_of_its_distance_from_the_conduction_band_meV_per_GPa": {"HSE06": -10, "DD-r²SCAN": -10, "r²SCAN": -10}}], "agreement_of_the_methods": "Each of the defect's volumes and slopes has 3 methods. Of the 21 that aren't close to zero, they agree on every sign, and their range is a median 3% of the largest size. They agree on the order of the charges' volumes.", "series_in_HSE06": {"hydrostatic_pressure": {"volume_change_%": [-1.5, 0.0, 1.5], "pressure_GPa": [3.6, 0.0, -3.38], "band_gap_eV": [3.153, 3.146, 3.138], "charge_+3": {"change_in_formation_energy_meV": [451, 0, -444], "the_same_at_the_conduction_band_meV": [472, 0, -469], "mean_distance_from_F_to_its_2_nearest_Si_Å": [1.891, 1.89, 1.891], "mean_distance_from_Si_to_its_4_nearest_Si_Å": [2.149, 2.158, 2.167]}, "charge_+1": {"change_in_formation_energy_meV": [400, 0, -394], "the_same_at_the_conduction_band_meV": [407, 0, -402], "mean_distance_from_F_to_its_2_nearest_Si_Å": [1.787, 1.796, 1.804], "mean_distance_from_Si_to_its_4_nearest_Si_Å": [2.184, 2.193, 2.202]}, "charge_0": {"change_in_formation_energy_meV": [441, 0, -438], "mean_distance_from_F_to_its_1_nearest_Si_Å": [1.62, 1.618, 1.616], "mean_distance_from_Si_to_its_4_nearest_Si_Å": [2.183, 2.193, 2.203]}, "(+3/+1)_above_the_valence_band_eV": [0.464, 0.489, 0.514], "(+1/0)_above_the_valence_band_eV": [2.874, 2.833, 2.789]}, "biaxial_strain_on_(0 0 1)": {"strain_%": [-2.0, -1.0, 0.0, 1.0, 2.0], "stress_GPa": [-13.7, -6.58, 0.0, 6.06, 11.62], "volume_change_per_unit_strain": 1.8, "band_gap_eV": [2.986, 3.073, 3.146, 3.145, 3.042], "rise_of_the_valence_top_beyond_its_mean_slope_meV": [13, 3, 0, 64, 161], "charge_+3": {"change_in_formation_energy_meV": [1232, 611, 0, -421, -747], "the_same_at_the_conduction_band_meV": [752, 392, 0, -424, -1059], "mean_distance_from_F_to_its_2_nearest_Si_Å": [1.911, 1.896, 1.89, 1.89, 1.892], "mean_distance_from_Si_to_its_4_nearest_Si_Å": [2.137, 2.147, 2.158, 2.169, 2.18]}, "charge_+1": {"change_in_formation_energy_meV": [852, 436, 0, -387, -754], "the_same_at_the_conduction_band_meV": [692, 362, 0, -388, -859], "mean_distance_from_F_to_its_2_nearest_Si_Å": [1.79, 1.791, 1.796, 1.802, 1.811], "mean_distance_from_Si_to_its_4_nearest_Si_Å": [2.171, 2.182, 2.193, 2.204, 2.216]}, "charge_0": {"change_in_formation_energy_meV": [552, 291, 0, -318, -794], "mean_distance_from_F_to_its_1_nearest_Si_Å": [1.608, 1.613, 1.618, 1.623, 1.659], "mean_distance_from_Si_to_its_4_nearest_Si_Å": [2.17, 2.181, 2.193, 2.205, 2.214]}, "(+3/+1)_above_the_valence_band_eV": [0.299, 0.401, 0.489, 0.506, 0.485], "(+1/0)_above_the_valence_band_eV": [2.533, 2.689, 2.833, 2.903, 2.794]}, "uniaxial_stress_along_[1 0 0]_unless_another_is_named": {"strain_%": [-1.0, 0.0, 1.0], "stress_GPa": [-5.12, 0.0, 4.87], "volume_change_per_unit_strain": 0.71, "band_gap_eV": [3.04, 3.146, 3.069], "rise_of_the_valence_top_beyond_its_mean_slope_meV": [55, 0, 50], "charge_+3": {"direction": ["[1 1 0]", null, "[1 0 0]"], "change_in_formation_energy_meV": [331, 0, -150], "the_same_at_the_conduction_band_meV": [13, 0, -381], "mean_distance_from_F_to_its_2_nearest_Si_Å": [1.88, 1.89, 1.876], "mean_distance_from_Si_to_its_4_nearest_Si_Å": [2.155, 2.158, 2.163]}, "charge_+1": {"direction": ["[1 1 0]", null, "[1 0 0]"], "change_in_formation_energy_meV": [53, 0, -232], "the_same_at_the_conduction_band_meV": [-53, 0, -309], "mean_distance_from_F_to_its_2_nearest_Si_Å": [1.794, 1.796, 1.799], "mean_distance_from_Si_to_its_4_nearest_Si_Å": [2.189, 2.193, 2.199]}, "charge_0": {"direction": ["[1 1 0]", null, "[1 0 0]"], "change_in_formation_energy_meV": [-20, 0, -212], "mean_distance_from_F_to_its_1_nearest_Si_Å": [1.617, 1.618, 1.619], "mean_distance_from_Si_to_its_4_nearest_Si_Å": [2.188, 2.193, 2.198]}, "(+3/+1)_above_the_valence_band_eV": [0.35, 0.489, 0.448], "(+1/0)_above_the_valence_band_eV": [2.76, 2.833, 2.853]}}, "run_times": ["HSE06 relaxation and search for lower states of the perfect supercell, in the DFT code (400 atoms): 40 s on one H200.", "HSE06 relaxation and search for lower states, in the DFT code, 4 runs (400 atoms): 42 to 43 s each on one H100.", "HSE06 relaxations and searches for lower states under strain of the perfect supercell, in the DFT code, 2 runs (400 atoms): 72 to 78 s each on one H200.", "HSE06 relaxations and searches for lower states under strain of the perfect supercell, in the DFT code, 2 runs (400 atoms): 73 to 140 s each on one H100.", "HSE06 relaxations and searches for lower states under strain, in the DFT code, 3 runs (400 atoms): 279 to 284 s each on one H100.", "DD-r²SCAN relaxation and search for lower states of the perfect supercell, in the DFT code (400 atoms): 55 s on one H200.", "DD-r²SCAN relaxation and search for lower states, in the DFT code, 3 runs (400 atoms): 53 to 69 s each on one H100.", "r²SCAN relaxation and search for lower states of the perfect supercell, in the DFT code (400 atoms): 135 s on 16 vCPUs (AMD EPYC).", "r²SCAN relaxation and search for lower states, in the DFT code, 3 runs (400 atoms): 200 to 473 s each on 16 vCPUs (AMD EPYC, Intel Xeon)."]}